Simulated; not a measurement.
{"series": "Ni clusters on Cu(100)", "what_changes": "the number of atoms", "about": "These values are gathered from the members' own records, and the series may have further members that aren't given here. A pair of members is compared in the methods that have both. The methods disagree on it if two put it in opposite orders, each by more than any stated margin, and it's otherwise too close to tell if one is within that margin. Signs are counted likewise. A percentage is null where the mean size is within the margin. Agreement between methods doesn't show that they're right.", "quantities": [{"quantity": "binding of the last atom, against a lone adatom, in eV", "methods_and_checks": ["Slab DFT in our DFT code, on the lowest flat and heaped clusters that a search with learned potentials and DFT found. Each semilocal method relaxed those, and any hybrid's or VASP's values are single points. A positive binding is a gain. One that breaks or much stretches a bond of the slab counts as reacted, and is used only where no other was found, or where most clusters react. A cluster is heaped if an atom sits on top of others, or stands over 1.2 Å above one and clearly further from the slab, so an upright one counts. Any other is called flat, and can be tilted, puckered or even three-dimensional. Either may be a saddle. This method missed our own marks against measurements. In r²SCAN+rVV10, dimers' binding on metals had a median error of 47% (0.09 eV; always guessing the measured median gives 34%), too strong in 6 of 14, with the right sign in 10 of 11 changes over 0.1 eV. Lone atoms' binding, nearly all on metals, had a median error of 26% (0.53 eV; always guessing the measured median gives 15%), too strong in 21 of 26, with the right sign in 48 of 62 changes over 0.1 eV. Whether the flat cluster of six is the lower gave the observed wetting in 50 of 59 pairs, and wrongly said 'wets' in 9 and 'does not wet' in 0, while guessing that metals alone are wetted gets 50. No nitride, silica or passivated face was among these. The search can miss a form's lowest cluster, and the slab, its mesh or a sheet's cell can be too small. A search of twice the effort from another seed, on 25 random pairs whose surface mostly stays intact, ended over 0.1 eV lower for 8 of 129 structures and as much higher for 1 (by at most 1.2 eV, or 11% of that one's binding against free atoms). It found 6 forms that the first hadn't, and missed 3. With a denser mesh (and a metal one layer thicker) or a wider sheet, the binding per atom of 12 clusters of four against free atoms moved by at most 0.09 eV (2%). Heaped less flat moved by at most 0.11 eV (10% of its mean size), but for one case whose new search missed the lowest heap, by 2.0 eV."], "members": [{"member": "2 atoms", "r²SCAN+rVV10": 0.62, "RPBE": 0.45}, {"member": "3 atoms", "r²SCAN+rVV10": 0.64, "RPBE": 0.43}, {"member": "4 atoms", "note": "Its own record lists doubts.", "r²SCAN+rVV10": 1.13, "RPBE": 0.87}, {"member": "5 atoms", "note": "Its own record lists doubts.", "r²SCAN+rVV10": 0.54, "RPBE": 0.46}, {"member": "6 atoms", "note": "Its own record lists doubts.", "r²SCAN+rVV10": 1.02, "RPBE": 0.84}], "agreement": {"margin": 0.05, "RPBE against r²SCAN+rVV10": {"on_each_member's_sign": {"agree": 5, "disagree": 0}, "on_each_pair's_order": {"agree": 6, "disagree": 0, "too_close_to_tell": 4}, "mean_difference": -0.18, "mean_absolute_difference_as_percent_of_the_mean_size": 22.8, "mean_absolute_difference_in_changes_between_members_as_percent_of_their_mean_size": 25.3}}}, {"quantity": "energy per atom over the bulk metal, in eV", "methods_and_checks": ["Slab DFT in our DFT code, on the lowest flat and heaped clusters that a search with learned potentials and DFT found. Each semilocal method relaxed those, and any hybrid's or VASP's values are single points. A positive binding is a gain. One that breaks or much stretches a bond of the slab counts as reacted, and is used only where no other was found, or where most clusters react. A cluster is heaped if an atom sits on top of others, or stands over 1.2 Å above one and clearly further from the slab, so an upright one counts. Any other is called flat, and can be tilted, puckered or even three-dimensional. Either may be a saddle. This method missed our own marks against measurements. In r²SCAN+rVV10, dimers' binding on metals had a median error of 47% (0.09 eV; always guessing the measured median gives 34%), too strong in 6 of 14, with the right sign in 10 of 11 changes over 0.1 eV. Lone atoms' binding, nearly all on metals, had a median error of 26% (0.53 eV; always guessing the measured median gives 15%), too strong in 21 of 26, with the right sign in 48 of 62 changes over 0.1 eV. Whether the flat cluster of six is the lower gave the observed wetting in 50 of 59 pairs, and wrongly said 'wets' in 9 and 'does not wet' in 0, while guessing that metals alone are wetted gets 50. No nitride, silica or passivated face was among these. The search can miss a form's lowest cluster, and the slab, its mesh or a sheet's cell can be too small. A search of twice the effort from another seed, on 25 random pairs whose surface mostly stays intact, ended over 0.1 eV lower for 8 of 129 structures and as much higher for 1 (by at most 1.2 eV, or 11% of that one's binding against free atoms). It found 6 forms that the first hadn't, and missed 3. With a denser mesh (and a metal one layer thicker) or a wider sheet, the binding per atom of 12 clusters of four against free atoms moved by at most 0.09 eV (2%). Heaped less flat moved by at most 0.11 eV (10% of its mean size), but for one case whose new search missed the lowest heap, by 2.0 eV."], "members": [{"member": "2 atoms", "r²SCAN+rVV10": 1.11, "RPBE": 0.95}, {"member": "3 atoms", "r²SCAN+rVV10": 1.0, "RPBE": 0.88}, {"member": "4 atoms", "note": "Its own record lists doubts.", "r²SCAN+rVV10": 0.82, "RPBE": 0.74}, {"member": "5 atoms", "note": "Its own record lists doubts.", "r²SCAN+rVV10": 0.84, "RPBE": 0.74}, {"member": "6 atoms", "note": "Its own record lists doubts.", "r²SCAN+rVV10": 0.76, "RPBE": 0.67}], "agreement": {"margin": 0.04, "RPBE against r²SCAN+rVV10": {"on_each_member's_sign": {"agree": 5, "disagree": 0}, "on_each_pair's_order": {"agree": 9, "disagree": 0, "too_close_to_tell": 1}, "mean_difference": -0.11, "mean_absolute_difference_as_percent_of_the_mean_size": 12.1, "mean_absolute_difference_in_changes_between_members_as_percent_of_their_mean_size": 21.6}}}, {"quantity": "heaped less flat, for the whole cluster (positive if flat is lower), in eV", "methods_and_checks": ["Slab DFT in our DFT code, on the lowest flat and heaped clusters that a search with learned potentials and DFT found. Each semilocal method relaxed those, and any hybrid's or VASP's values are single points. A positive binding is a gain. One that breaks or much stretches a bond of the slab counts as reacted, and is used only where no other was found, or where most clusters react. A cluster is heaped if an atom sits on top of others, or stands over 1.2 Å above one and clearly further from the slab, so an upright one counts. Any other is called flat, and can be tilted, puckered or even three-dimensional. Either may be a saddle. This method missed our own marks against measurements. In r²SCAN+rVV10, dimers' binding on metals had a median error of 47% (0.09 eV; always guessing the measured median gives 34%), too strong in 6 of 14, with the right sign in 10 of 11 changes over 0.1 eV. Lone atoms' binding, nearly all on metals, had a median error of 26% (0.53 eV; always guessing the measured median gives 15%), too strong in 21 of 26, with the right sign in 48 of 62 changes over 0.1 eV. Whether the flat cluster of six is the lower gave the observed wetting in 50 of 59 pairs, and wrongly said 'wets' in 9 and 'does not wet' in 0, while guessing that metals alone are wetted gets 50. No nitride, silica or passivated face was among these. The search can miss a form's lowest cluster, and the slab, its mesh or a sheet's cell can be too small. A search of twice the effort from another seed, on 25 random pairs whose surface mostly stays intact, ended over 0.1 eV lower for 8 of 129 structures and as much higher for 1 (by at most 1.2 eV, or 11% of that one's binding against free atoms). It found 6 forms that the first hadn't, and missed 3. With a denser mesh (and a metal one layer thicker) or a wider sheet, the binding per atom of 12 clusters of four against free atoms moved by at most 0.09 eV (2%). Heaped less flat moved by at most 0.11 eV (10% of its mean size), but for one case whose new search missed the lowest heap, by 2.0 eV."], "members": [{"member": "5 atoms", "note": "Its own record lists doubts.", "r²SCAN+rVV10": 0.03, "RPBE": 0.0}, {"member": "6 atoms", "note": "Its own record lists doubts.", "r²SCAN+rVV10": 0.48, "RPBE": 0.37}], "agreement": {"margin": 0.05, "RPBE against r²SCAN+rVV10": {"on_each_member's_sign": {"agree": 1, "disagree": 0, "too_close_to_tell": 1}, "on_each_pair's_order": {"agree": 1, "disagree": 0}, "mean_difference": -0.07, "mean_absolute_difference_as_percent_of_the_mean_size": 27.5, "mean_absolute_difference_in_changes_between_members_as_percent_of_their_mean_size": 17.8}}}]}